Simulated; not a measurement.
{"formula": "YBi15Ti12O48", "space_group": "P1", "property": "band gap", "method": {"name": "HSE06, without phonons or spin–orbit coupling, but for the values that name the coupling", "program": "dft", "known_error": "In our tests on 25 oxides of early transition metals to which it gave 2 to 4 eV, HSE06 missed the measured gap, mostly an edge of absorption, by 0.4 eV on average, and was usually too wide."}, "notes": ["Whether the gap is direct is left open, since the calculated cell is nearly 2 copies of a smaller one, whose bands it folds together.", "The change that spin–orbit coupling makes to the gap is from HSE06 made self-consistent with it."], "caution": "The crystal's structure or ground state is in some doubt; see the notes after the results.", "structure": {"cell": {"a": 5.445, "b": 10.781, "c": 16.84, "alpha": 89.95, "beta": 80.67, "gamma": 89.8}, "sites": [["Y", "1a", 0.0012, -0.0064, -0.0075], ["Bi", "1a", 0.1114, 0.4925, 0.7331], ["Bi", "1a", 0.1144, 0.9955, 0.7334], ["Bi", "1a", 0.2552, 0.5075, 0.4385], ["Bi", "1a", 0.2554, 0.0065, 0.4382], ["Bi", "1a", 0.3197, 0.2587, 0.2848], ["Bi", "1a", 0.3225, 0.7596, 0.2838], ["Bi", "1a", 0.4934, 0.2493, 0.0003], ["Bi", "1a", 0.4933, 0.7513, 0.9985], ["Bi", "1a", 0.6131, 0.2521, 0.7324], ["Bi", "1a", 0.6162, 0.7514, 0.7327], ["Bi", "1a", 0.7532, 0.2376, 0.4389], ["Bi", "1a", 0.7553, 0.7384, 0.4383], ["Bi", "1a", 0.8217, 0.4856, 0.285], ["Bi", "1a", 0.8219, 0.9869, 0.2837], ["Bi", "1a", 0.9897, 0.4969, 0.0021], ["Ti", "1a", 0.0927, 0.7451, 0.872], ["Ti", "1a", 0.096, 0.2458, 0.872], ["Ti", "1a", 0.2255, 0.7469, 0.6086], ["Ti", "1a", 0.2243, 0.2459, 0.6083], ["Ti", "1a", 0.4726, 0.5008, 0.1222], ["Ti", "1a", 0.4832, 1.0006, 0.119], ["Ti", "1a", 0.5912, 0.5004, 0.8715], ["Ti", "1a", 0.5963, 1.0028, 0.8734], ["Ti", "1a", 0.7235, 0.5, 0.609], ["Ti", "1a", 0.7259, 0.9996, 0.6078], ["Ti", "1a", 0.9751, 0.2421, 0.1224], ["Ti", "1a", 0.9762, 0.7498, 0.1194], ["O", "1a", 0.0104, 0.389, 0.6244], ["O", "1a", 0.011, 0.8887, 0.6254], ["O", "1a", 0.0608, 0.1275, 0.3642], ["O", "1a", 0.06, 0.6277, 0.3638], ["O", "1a", 0.0605, 0.3773, 0.3649], ["O", "1a", 0.0615, 0.8775, 0.3635], ["O", "1a", 0.0845, 0.7103, 0.988], ["O", "1a", 0.0923, 0.2042, 0.9874], ["O", "1a", 0.1982, 0.7862, 0.7587], ["O", "1a", 0.1953, 0.277, 0.7554], ["O", "1a", 0.2346, 0.8938, 0.0806], ["O", "1a", 0.2339, 0.3905, 0.0889], ["O", "1a", 0.3007, 0.1507, 0.1174], ["O", "1a", 0.296, 0.6509, 0.1171], ["O", "1a", 0.2798, 0.7246, 0.505], ["O", "1a", 0.2809, 0.2238, 0.5046], ["O", "1a", 0.4229, 0.6482, 0.8572], ["O", "1a", 0.4335, 0.1474, 0.8556], ["O", "1a", 0.3236, 0.8983, 0.8997], ["O", "1a", 0.3347, 0.3903, 0.8888], ["O", "1a", 0.4356, 0.9641, 0.2242], ["O", "1a", 0.4332, 0.4687, 0.2273], ["O", "1a", 0.4545, 0.6172, 0.6463], ["O", "1a", 0.4582, 0.1165, 0.644], ["O", "1a", 0.5093, 0.3588, 0.6242], ["O", "1a", 0.512, 0.8577, 0.6249], ["O", "1a", 0.5594, 0.1181, 0.3643], ["O", "1a", 0.5606, 0.3689, 0.3648], ["O", "1a", 0.5609, 0.6183, 0.3643], ["O", "1a", 0.5611, 0.8686, 0.3633], ["O", "1a", 0.5904, 0.0411, 0.9883], ["O", "1a", 0.5855, 0.5324, 0.9872], ["O", "1a", 0.6951, 0.4669, 0.7557], ["O", "1a", 0.6983, 0.965, 0.7589], ["O", "1a", 0.7388, 0.86, 0.0838], ["O", "1a", 0.7379, 0.3578, 0.0887], ["O", "1a", 0.798, 0.0971, 0.1174], ["O", "1a", 0.7956, 0.6, 0.1159], ["O", "1a", 0.7798, 0.0209, 0.504], ["O", "1a", 0.7786, 0.5243, 0.5055], ["O", "1a", 0.9197, 0.6058, 0.8548], ["O", "1a", 0.9347, 0.0967, 0.8604], ["O", "1a", 0.8386, 0.3565, 0.8886], ["O", "1a", 0.8363, 0.8604, 0.897], ["O", "1a", 0.9352, 0.2765, 0.2279], ["O", "1a", 0.9364, 0.7833, 0.2246], ["O", "1a", 0.9568, 0.6307, 0.6457], ["O", "1a", 0.9555, 0.1299, 0.6437]], "relaxed_in": "r²SCAN", "starting_structure": "a guess, made by putting other elements into another crystal's structure, and relaxing or resizing it with learned potentials"}, "values": {"band_gap_eV": 3.74, "gap_type": null, "least_direct_gap_eV": null, "band_gap_with_spin_orbit_eV": 3.34}, "ground_state": {"method": "r²SCAN", "program": "dft", "energy_above_hull_meV_per_atom": 0, "band_gap_eV": 2.65, "band_gap_with_spin_orbit_eV": 2.55, "magnetic_order": "none"}, "notes_on_the_results": {"notes": ["The remaining notes are on the crystal's structure and ground state.", "The crystal's relaxation moved far from the starting structure."]}, "run_times": {"this_property": ["HSE06 single point with band energies, 2 runs (76 atoms, 6 k-points): 2.5 min (bands at 2 k-points) and 3.0 min (bands at 7 k-points) on 32 vCPUs (Intel Xeon).", "HSE06+SOC single point with band energies (76 atoms, 6 k-points, bands at 2 k-points): 24 min on 32 vCPUs (Intel Xeon).", "Together these used 16 vCPU-hours."]}}